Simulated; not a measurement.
{"material": "Pnma GdScO₃(001) on F-43m BAs(110)", "family": "junctions of semiconductors and insulators", "design": {"substrate": "BAs", "film": "GdScO3", "fit": 1}, "method": "One abrupt interface between two stoichiometric slabs in vacuum, at 0 K, with the film strained to the substrate. Indices are on the axes of each space group's standard setting. Each crystal was relaxed beforehand in r²SCAN+rVV10 in VASP. The learned potential PET-MAD ranked its faces and endings, and with D3 chose the arrangement, and but for magnetic metals and some other magnets set the film's thinning and inner displacements and each slab's far face, which DFT holds as they are. r²SCAN+rVV10 in our DFT code (PAW, 480 eV, dipole correction) relaxed up to 6 Å on each side of the interface, and the same atoms of each slab alone, for up to three pairs of endings. The values are those of the pair with the highest work of separation less the cost of its two cuts, which is the potential's less what the bare slabs gain in DFT. Band edges are those of the unstrained bulk crystals in HSE06, plus any spin–orbit shift from r²SCAN in VASP, lined up by the atoms' potentials in each slab's middle, and followed to the interface along any field there.", "check_against_measurements": {"summary": "The valence offsets were compared with published measurements on 103 pairs, whatever face was measured, and the conduction offsets on 40, many of them derived from measured gaps. They were 0.91 and 0.93 eV off (root mean square). Half of the valence offsets were within 0.38 eV, but 19 missed by over 1 eV, and the worst by 3.9 eV. Sorted afterwards, those with a face that is said to be made neutral by a partly filled plane, or with a warning of a field, did no better than predicting no change, and those with a gap of over 6 eV were about 1.2 eV off. The work and the dipole are unchecked. About a fifth of the library was added after this comparison: most of its magnets, ordered alloys and semimetals, every crystal of over 24 atoms, and those with Pr, Nd or a noble gas.", "properties": {"valence offset": {"bar": "missed, with a mean error in a change of 0.92 eV, against a bar of 0.35 and 1.76 for predicting no change", "least_change_taken_as_resolved": "0.95 eV"}, "conduction offset": {"bar": "missed, with a mean error in a change of 0.70 eV, against a bar of 0.35 and 1.42 for predicting no change", "least_change_taken_as_resolved": "0.95 eV"}}}, "known_limit": "Where our DFT code holds a lanthanide's 4f shell in the core, it uses pslibrary's PAW files with an added f projector. That projector was set by agreement with VASP, so a repeat in VASP isn't wholly independent. Our DFT code often warns that a k-mesh, which is shifted off Γ, lacks the crystal's symmetry. For 107 bulk crystals with that warning, the HSE06 gaps were within 0.1 eV of VASP's. Its effect on the slabs is untested.", "warnings": ["The 4f electrons of Gd are held in the core, as for a trivalent atom, by pslibrary's PAW files with an added f projector that was set by agreement with VASP.", "Nothing tests how far the two crystals would react in time, or whether this interface could be grown. Other faces, endings or oxygen contents can give very different values."], "caution": "Some of these results are doubtful; see the notes after them.", "substrate": {"formula": "BAs", "space_group": "F-43m", "lattice_lengths_A": [4.78, 4.78, 4.78], "face": "(110)", "cells_in_the_ending": 1, "outer_planes_before_relaxing": "BAs, BAs at 1.7 Å", "on_the_relaxed_bare_face": "each element's outermost atom lies at a depth of 0.0 Å for As and 0.5 Å for B", "hse06_gap_eV": 1.75, "r2scan_rvv10_gap_without_spin_orbit_coupling_eV": 1.34, "spin_orbit_coupling_included": true, "bare_ionisation_energy_eV": 5.45, "bare_electron_affinity_eV": 3.69}, "film": {"formula": "GdScO3", "space_group": "Pnma", "lattice_lengths_A": [5.74, 7.91, 5.451], "face": "(001)", "cells_in_the_ending": 1, "outer_planes_before_relaxing": "O₂, O at 0.4 Å, Gd₂Sc₂ at 1.0 Å, O at 1.7 Å", "on_the_relaxed_bare_face": "each element's outermost atom lies at a depth of 0.0 Å for O, 0.7 Å for Gd and 0.8 Å for Sc", "note": "The lattice lengths are the unstrained crystal's, and the bare levels the strained film's.", "hse06_gap_eV": 6.28, "r2scan_rvv10_gap_without_spin_orbit_coupling_eV": 5.03, "spin_orbit_coupling_included": true, "bare_ionisation_energy_eV": 6.6, "bare_electron_affinity_eV": 0.32}, "fit": "1 cell of GdScO₃(001) on 3 of BAs(110), with [100] along [1-1-2], in 48.5 Å² and 154 atoms; the film is strained by +4.7% and +2.0% in the plane and −2.4% along its normal", "values": {"valence_offset_eV": -4.53, "conduction_offset_eV": -0.0, "work_of_separation_J_per_m2": 2.4, "shortest_distance_across_A": 1.43, "interface_dipole_eV": -3.38, "alignment": "between types I and II, as the two conduction edges are nearly level"}, "standard_errors": {}, "definitions": {"valence_offset_eV": "The film's valence edge less the substrate's.", "conduction_offset_eV": "The film's conduction edge less the substrate's.", "work_of_separation_J_per_m2": "The energy to part the interface into two relaxed slabs, with the film still strained.", "shortest_distance_across_A": "The shortest distance between an atom of the substrate and one of the film.", "interface_dipole_eV": "How far joining raises the film's levels against the substrate's, from where a common vacuum level puts them."}, "search": ["the learned potential PET-MAD, with D3's dispersion, relaxed 32 placings, and has a work of separation of 2.60 J/m² for this one", "BAs ends, before relaxing and in one cell of its face, in BAs, BAs at 1.7 Å", "GdScO₃ ends, before relaxing and in one cell of its face, in O₂, O at 0.4 Å, Gd₂Sc₂ at 1.0 Å, O at 1.7 Å", "the potential has no spin, and was given Y in place of Gd"], "other_endings": [], "bonding": "shortest distance across 1.43 Å (O–B, the film's atom first); contacts within 1.17 times their covalent radii and 0.7 Å of both atoms' shortest: O–B 6.2 per nm² at 1.43–1.50 Å, Sc–As 4.1 per nm² at 2.52–2.87 Å, Gd–As 4.1 per nm² at 2.79–3.05 Å", "structure": {"cell_A": [[3.38, 4.78, 0.0], [-6.761, 4.78, 0.0], [0.0, 0.0, 56.0]], "symbols": "B As B As B As B As B As B As B As B As B As B As B As B As B As B As B As B As B As B As B As B As B As B As B As B As B As B As B As B As B As B As B As B As B As B As B As B As B As B As B As B As B As B As O O O Gd Sc Sc Gd O O O O O O Gd Sc Sc Gd O O O O O O Gd Sc Sc Gd O O O O O O Gd Sc Sc Gd O O O O O O Gd Sc Sc Gd O O O O O O Gd Sc Sc Gd O O O O O O Gd Sc Sc Gd O O O", "substrate_atoms": 84, "positions_from_the_learned_potential_A": [[-1.69, 6.9, 8.04], [-3.38, 5.9, 7.51], [-3.38, 9.56, 9.34], [-5.07, 3.61, 9.35], [-1.69, 7.16, 11.05], [-3.38, 5.97, 11.04], [-3.38, 4.78, 12.73], [-1.69, 8.37, 12.73], [-1.69, 7.17, 14.42], [-3.38, 5.98, 14.42], [-3.38, 4.78, 16.11], [-5.07, 3.59, 16.11], [-1.69, 7.17, 17.8], [-3.38, 5.98, 17.8], [-3.38, 9.56, 19.49], [-5.07, 3.59, 19.49], [-1.69, 7.17, 21.18], [-3.38, 5.98, 21.18], [-3.38, 4.78, 22.87], [-5.07, 3.59, 22.87], [-1.69, 7.17, 24.56], [-3.38, 5.98, 24.56], [-3.39, 4.76, 26.25], [-1.71, 8.36, 26.22], [-1.71, 7.1, 27.85], [-3.41, 5.94, 27.93], [-3.48, 4.74, 29.68], [-1.74, 8.18, 29.53], [-5.07, 6.9, 8.04], [-0.0, 1.12, 7.51], [-0.0, 4.78, 9.34], [1.69, 3.61, 9.35], [-5.07, 7.16, 11.05], [0.0, 1.19, 11.04], [0.0, 0.0, 12.73], [1.69, 3.59, 12.73], [1.69, 2.39, 14.42], [0.0, 1.2, 14.42], [0.0, 0.0, 16.11], [1.69, 3.59, 16.11], [-5.07, 7.17, 17.8], [0.0, 1.2, 17.8], [-0.0, 4.78, 19.49], [1.69, 3.59, 19.49], [1.69, 2.39, 21.18], [0.0, 1.2, 21.18], [0.0, 0.0, 22.87], [1.69, 3.59, 22.87], [-5.07, 7.17, 24.56], [-0.0, 1.2, 24.56], [-0.0, 0.02, 26.28], [1.7, 3.59, 26.23], [-5.04, 7.19, 27.91], [0.02, 1.23, 27.99], [-6.72, 4.81, 29.73], [1.72, 3.58, 29.55], [-1.69, 2.12, 8.04], [-0.0, 5.9, 7.51], [-3.38, 4.78, 9.34], [-1.69, 3.61, 9.35], [-1.69, 2.38, 11.05], [0.0, 5.97, 11.04], [0.0, 4.78, 12.73], [-1.69, 3.59, 12.73], [-1.69, 2.39, 14.42], [0.0, 5.98, 14.42], [0.0, 4.78, 16.11], [-1.69, 3.59, 16.11], [-1.69, 2.39, 17.8], [0.0, 5.98, 17.8], [-3.38, 4.78, 19.49], [-1.69, 3.59, 19.49], [-1.69, 2.39, 21.18], [0.0, 5.98, 21.18], [0.0, 4.78, 22.87], [-1.69, 3.59, 22.87], [-1.69, 2.39, 24.56], [-0.0, 5.98, 24.56], [0.01, 4.78, 26.22], [-1.68, 3.59, 26.26], [-1.69, 2.41, 27.97], [0.01, 5.98, 27.86], [0.04, 4.78, 29.53], [-1.67, 3.54, 29.73], [-3.03, 7.28, 48.49], [0.76, 4.6, 48.49], [-3.53, 2.55, 48.19], [1.65, 2.7, 47.84], [-1.8, 1.49, 47.75], [-5.1, 3.83, 47.75], [-1.41, 5.53, 47.64], [0.29, 0.78, 47.39], [-3.52, 5.09, 46.73], [-1.14, 3.4, 46.72], [-1.85, 7.59, 46.04], [0.64, 5.82, 46.05], [1.97, 3.16, 45.79], [-3.08, 3.19, 45.34], [0.04, 4.04, 45.12], [-3.31, 6.4, 45.12], [-0.15, 0.15, 44.98], [-1.81, 4.97, 44.44], [-4.84, 5.37, 44.09], [-0.41, 2.26, 44.08], [-3.14, 7.74, 43.53], [1.27, 4.68, 43.56], [-3.5, 2.61, 43.17], [1.54, 2.54, 42.65], [-1.62, 1.66, 42.49], [-5.0, 4.05, 42.49], [-1.4, 5.56, 42.34], [0.27, 0.71, 41.81], [-3.47, 5.14, 41.45], [-1.12, 3.41, 41.43], [-1.78, 7.53, 40.87], [0.57, 5.8, 40.89], [1.96, 3.1, 40.51], [-3.09, 3.17, 39.99], [0.07, 4.05, 39.83], [-3.31, 6.44, 39.83], [-0.14, 0.15, 39.68], [-1.81, 5.0, 39.15], [-4.83, 5.35, 38.79], [-0.42, 2.29, 38.77], [-3.14, 7.74, 38.21], [1.27, 4.68, 38.23], [-3.5, 2.61, 37.85], [1.54, 2.54, 37.32], [-1.62, 1.66, 37.17], [-5.0, 4.05, 37.17], [-1.4, 5.56, 37.01], [0.27, 0.71, 36.49], [-3.47, 5.14, 36.13], [-1.12, 3.41, 36.11], [-1.79, 7.51, 35.55], [0.62, 5.81, 35.52], [1.97, 3.1, 35.19], [-3.07, 3.17, 34.74], [0.04, 4.06, 34.47], [-3.32, 6.47, 34.59], [-0.22, 0.2, 34.41], [-1.83, 4.97, 33.84], [-4.89, 5.38, 33.54], [-0.47, 2.29, 33.36], [-3.05, 7.62, 32.84], [1.36, 4.6, 32.97], [-3.55, 2.65, 32.63], [1.55, 2.45, 32.1], [-1.76, 1.55, 31.81], [-4.93, 4.06, 32.0], [-1.69, 5.8, 31.79], [0.14, 0.72, 31.05], [-3.72, 5.47, 30.96], [0.14, 5.63, 30.68]], "relaxed_positions_A": [[-1.69, 6.9, 8.04], [-3.38, 5.9, 7.51], [-3.38, 9.56, 9.34], [-5.07, 3.61, 9.35], [-1.69, 7.16, 11.05], [-3.38, 5.97, 11.04], [-3.38, 4.78, 12.73], [-1.69, 8.37, 12.73], [-1.69, 7.17, 14.42], [-3.38, 5.98, 14.42], [-3.38, 4.78, 16.11], [-5.07, 3.59, 16.11], [-1.69, 7.17, 17.8], [-3.38, 5.98, 17.8], [-3.38, 9.56, 19.49], [-5.07, 3.59, 19.49], [-1.69, 7.17, 21.18], [-3.38, 5.98, 21.18], [-3.38, 4.78, 22.87], [-5.07, 3.59, 22.87], [-1.69, 7.17, 24.56], [-3.38, 5.98, 24.56], [-3.39, 4.75, 26.25], [-1.71, 8.36, 26.23], [-1.71, 7.1, 27.85], [-3.41, 5.93, 27.94], [-3.49, 4.77, 29.72], [-1.74, 8.19, 29.56], [-5.07, 6.9, 8.04], [-0.0, 1.12, 7.51], [-0.0, 4.78, 9.34], [1.69, 3.61, 9.35], [-5.07, 7.16, 11.05], [0.0, 1.19, 11.04], [0.0, 0.0, 12.73], [1.69, 3.59, 12.73], [1.69, 2.39, 14.42], [0.0, 1.2, 14.42], [0.0, 0.0, 16.11], [1.69, 3.59, 16.11], [-5.07, 7.17, 17.8], [0.0, 1.2, 17.8], [0.0, 4.78, 19.49], [1.69, 3.59, 19.49], [1.69, 2.39, 21.18], [0.0, 1.2, 21.18], [0.0, 0.0, 22.87], [1.69, 3.59, 22.87], [-5.07, 7.17, 24.56], [0.0, 1.2, 24.56], [-0.0, 0.02, 26.28], [1.7, 3.59, 26.23], [-5.04, 7.18, 27.9], [0.02, 1.22, 28.01], [-6.72, 4.83, 29.78], [1.72, 3.59, 29.56], [-1.69, 2.12, 8.04], [-0.0, 5.9, 7.51], [-3.38, 4.78, 9.34], [-1.69, 3.61, 9.35], [-1.69, 2.38, 11.05], [0.0, 5.97, 11.04], [0.0, 4.78, 12.73], [-1.69, 3.59, 12.73], [-1.69, 2.39, 14.42], [0.0, 5.98, 14.42], [0.0, 4.78, 16.11], [-1.69, 3.59, 16.11], [-1.69, 2.39, 17.8], [0.0, 5.98, 17.8], [-3.38, 4.78, 19.49], [-1.69, 3.59, 19.49], [-1.69, 2.39, 21.18], [0.0, 5.98, 21.18], [0.0, 4.78, 22.87], [-1.69, 3.59, 22.87], [-1.69, 2.39, 24.56], [0.0, 5.98, 24.56], [0.01, 4.78, 26.22], [-1.68, 3.59, 26.26], [-1.69, 2.41, 27.97], [0.01, 5.98, 27.87], [0.06, 4.81, 29.55], [-1.66, 3.58, 29.74], [-3.04, 7.31, 48.57], [0.74, 4.63, 48.57], [-3.54, 2.58, 48.27], [1.63, 2.73, 47.92], [-1.81, 1.52, 47.82], [-5.12, 3.85, 47.82], [-1.43, 5.56, 47.71], [0.28, 0.81, 47.47], [-3.54, 5.11, 46.8], [-1.15, 3.42, 46.8], [-1.86, 7.61, 46.11], [0.63, 5.84, 46.12], [1.96, 3.18, 45.87], [-3.1, 3.21, 45.41], [0.03, 4.06, 45.2], [-3.33, 6.43, 45.2], [-0.17, 0.18, 45.05], [-1.83, 5.0, 44.51], [-4.85, 5.4, 44.17], [-0.42, 2.29, 44.16], [-3.16, 7.76, 43.6], [1.25, 4.71, 43.63], [-3.51, 2.63, 43.25], [1.53, 2.56, 42.72], [-1.63, 1.68, 42.57], [-5.01, 4.07, 42.57], [-1.41, 5.58, 42.41], [0.26, 0.74, 41.88], [-3.48, 5.16, 41.53], [-1.13, 3.44, 41.5], [-1.79, 7.55, 40.94], [0.56, 5.83, 40.97], [1.95, 3.13, 40.59], [-3.1, 3.19, 40.06], [0.06, 4.07, 39.91], [-3.32, 6.46, 39.9], [-0.16, 0.17, 39.75], [-1.82, 5.02, 39.22], [-4.85, 5.38, 38.87], [-0.44, 2.32, 38.84], [-3.16, 7.76, 38.28], [1.25, 4.71, 38.31], [-3.51, 2.63, 37.93], [1.53, 2.56, 37.4], [-1.63, 1.68, 37.24], [-5.01, 4.07, 37.24], [-1.41, 5.58, 37.09], [0.26, 0.74, 36.56], [-3.48, 5.16, 36.21], [-1.13, 3.44, 36.18], [-1.83, 7.56, 35.64], [0.61, 5.83, 35.63], [1.94, 3.11, 35.25], [-3.09, 3.2, 34.76], [0.03, 4.09, 34.53], [-3.33, 6.49, 34.63], [-0.2, 0.2, 34.43], [-1.81, 5.04, 33.95], [-4.83, 5.37, 33.59], [-0.49, 2.33, 33.43], [-3.05, 7.69, 32.93], [1.32, 4.66, 33.04], [-3.54, 2.7, 32.64], [1.55, 2.51, 32.12], [-1.78, 1.63, 31.84], [-4.94, 4.13, 31.97], [-1.67, 5.82, 31.82], [0.13, 0.73, 31.11], [-3.72, 5.52, 30.98], [0.19, 5.66, 30.69]], "largest_force_eV_per_A": 0.068}, "notes_on_the_results": {"warnings": ["In the slab of GdScO₃, the elements' potentials have shifted from the bulk's by amounts that differ by 0.44 eV, and their mean places its edges.", "The joined cell has rearranged, moving an atom of O in GdScO₃ by 2.6 Å, and another search could end elsewhere."]}, "run_times": ["structure search with the learned potential PET-MAD and D3 (154 atoms): 393 s on 16 vCPUs (AMD EPYC).", "r²SCAN+rVV10 potentials and edges of a bulk crystal in our DFT code (2 atoms): 4 s on 16 vCPUs (AMD EPYC).", "HSE06 band edges of a bulk crystal in our DFT code (2 atoms): 8 s on 16 vCPUs (Intel Xeon).", "r²SCAN+rVV10 potentials and edges of a bulk crystal in our DFT code (20 atoms): 10 s on 16 vCPUs (AMD EPYC).", "HSE06 band edges of a bulk crystal in our DFT code (20 atoms): 62 s on 60 vCPUs (AMD EPYC).", "r²SCAN+rVV10 relaxation of a slab in our DFT code, 2 runs (70 to 154 atoms): 247 to 3,054 s each on 16 vCPUs (AMD EPYC).", "r²SCAN+rVV10 single point of a slab in our DFT code, 2 runs (70 to 154 atoms): 121 to 705 s each on 16 vCPUs (AMD EPYC).", "r²SCAN+rVV10 relaxation of a slab in our DFT code (84 atoms): 66 s on 16 vCPUs (AMD EPYC).", "r²SCAN+rVV10 single point of a slab in our DFT code (84 atoms): 89 s on 16 vCPUs (AMD EPYC)."]}